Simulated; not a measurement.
{"material": "C2/m SrBi₂O₄(100) on R-3m NaInSe₂(10-14)", "family": "junctions of semiconductors and insulators", "design": {"substrate": "NaInSe2", "film": "SrBi2O4", "fit": 1}, "method": "One abrupt interface between two stoichiometric slabs in vacuum, at 0 K, with the film strained to the substrate. Indices are on the axes of each space group's standard setting. Each crystal was relaxed beforehand in r²SCAN+rVV10 in VASP. The learned potential PET-MAD ranked its faces and endings, and with D3 chose the arrangement, and but for magnetic metals and some other magnets set the film's thinning and inner displacements and each slab's far face, which DFT holds as they are. r²SCAN+rVV10 in our DFT code (PAW, 480 eV, dipole correction) relaxed up to 6 Å on each side of the interface, and the same atoms of each slab alone, for up to three pairs of endings. The values are those of the pair with the highest work of separation less the cost of its two cuts, which is the potential's less what the bare slabs gain in DFT. Band edges are those of the unstrained bulk crystals in HSE06, plus any spin–orbit shift from r²SCAN in VASP, lined up by the atoms' potentials in each slab's middle, and followed to the interface along any field there.", "check_against_measurements": {"summary": "The valence offsets were compared with published measurements on 103 pairs, whatever face was measured, and the conduction offsets on 40, many of them derived from measured gaps. They were 0.91 and 0.93 eV off (root mean square). Half of the valence offsets were within 0.38 eV, but 19 missed by over 1 eV, and the worst by 3.9 eV. Sorted afterwards, those with a face that is said to be made neutral by a partly filled plane, or with a warning of a field, did no better than predicting no change, and those with a gap of over 6 eV were about 1.2 eV off. The work and the dipole are unchecked. About a fifth of the library was added after this comparison: most of its magnets, ordered alloys and semimetals, every crystal of over 24 atoms, and those with Pr, Nd or a noble gas.", "properties": {"valence offset": {"bar": "missed, with a mean error in a change of 0.92 eV, against a bar of 0.35 and 1.76 for predicting no change", "least_change_taken_as_resolved": "0.95 eV"}, "conduction offset": {"bar": "missed, with a mean error in a change of 0.70 eV, against a bar of 0.35 and 1.42 for predicting no change", "least_change_taken_as_resolved": "0.95 eV"}}}, "known_limit": "Our DFT code often warns that a k-mesh, which is shifted off Γ, lacks the crystal's symmetry. For 107 bulk crystals with that warning, the HSE06 gaps were within 0.1 eV of VASP's. Its effect on the slabs is untested.", "warnings": ["Nothing tests how far the two crystals would react in time, or whether this interface could be grown. Other faces, endings or oxygen contents can give very different values."], "substrate": {"formula": "NaInSe2", "space_group": "R-3m", "lattice_lengths_A": [3.979, 3.979, 20.692], "face": "(10-14)", "cells_in_the_ending": 1, "outer_planes_before_relaxing": "NaInSe₂, NaInSe₂ at 3.0 Å", "on_the_relaxed_bare_face": "each element's outermost atom lies at a depth of 0.0 Å for Se, 0.2 Å for Na and 0.5 Å for In", "hse06_gap_eV": 1.78, "r2scan_rvv10_gap_without_spin_orbit_coupling_eV": 1.46, "spin_orbit_coupling_included": true, "bare_ionisation_energy_eV": 5.61, "bare_electron_affinity_eV": 3.82}, "film": {"formula": "SrBi2O4", "space_group": "C2/m", "lattice_lengths_A": [19.207, 4.337, 6.036], "face": "(100)", "cells_in_the_ending": 1, "outer_planes_before_relaxing": "BiO₂, Bi at 0.4 Å, O at 1.9 Å, O at 2.5 Å", "on_the_relaxed_bare_face": "each element's outermost atom lies at a depth of 0.0 Å for Bi, 0.3 Å for O and 3.1 Å for Sr", "note": "The lattice lengths are the unstrained crystal's, and the bare levels the strained film's.", "hse06_gap_eV": 3.53, "r2scan_rvv10_gap_without_spin_orbit_coupling_eV": 2.99, "spin_orbit_coupling_included": true, "bare_ionisation_energy_eV": 5.42, "bare_electron_affinity_eV": 1.89}, "fit": "4 cells of SrBi₂O₄(100) on 3 of NaInSe₂(10-14), with [010] along [20-2-1], in 98.9 Å² and 208 atoms; the film is strained by −1.1% and −4.5% in the plane and +2.4% along its normal", "values": {"valence_offset_eV": -0.68, "conduction_offset_eV": 1.07, "work_of_separation_J_per_m2": 0.38, "shortest_distance_across_A": 2.26, "interface_dipole_eV": -0.87, "alignment": "straddling (type I), with the lower conduction edge in NaInSe₂ and the higher valence edge in NaInSe₂"}, "standard_errors": {}, "definitions": {"valence_offset_eV": "The film's valence edge less the substrate's.", "conduction_offset_eV": "The film's conduction edge less the substrate's.", "work_of_separation_J_per_m2": "The energy to part the interface into two relaxed slabs, with the film still strained.", "shortest_distance_across_A": "The shortest distance between an atom of the substrate and one of the film.", "interface_dipole_eV": "How far joining raises the film's levels against the substrate's, from where a common vacuum level puts them."}, "search": ["the learned potential PET-MAD, with D3's dispersion, relaxed 32 placings, and has a work of separation of 0.38 J/m² for this one", "NaInSe₂ ends, before relaxing and in one cell of its face, in NaInSe₂, NaInSe₂ at 3.0 Å", "SrBi₂O₄ ends, before relaxing and in one cell of its face, in BiO₂, Bi at 0.4 Å, O at 1.9 Å, O at 2.5 Å"], "other_endings": [], "bonding": "shortest distance across 2.26 Å (O–In, the film's atom first); contacts within 1.17 times their covalent radii and 0.7 Å of both atoms' shortest: O–In 1.0 per nm² at 2.26 Å, O–Na 1.0 per nm² at 2.59 Å, Bi–Na 2.0 per nm² at 3.24–3.64 Å", "structure": {"cell_A": [[0.0, 8.288, 0.0], [-11.938, 0.0, 0.0], [0.0, 0.0, 53.76]], "symbols": "Se Na In Se Se Na In Se Se Na In Se Se Na In Se Se Na In Se Se Na In Se Se Na In Se Se Na In Se Se Na In Se Se Na In Se Se Na In Se Se Na In Se Se Na In Se Se Na In Se Se Na In Se Se Na In Se Se Na In Se Se Na In Se Se Na In Se Se Na In Se Se Na In Se Se Na In Se Se Na In Se Se Na In Se Bi O O Bi O O Sr Sr O O Bi O O Bi Bi O O Bi O O Sr Sr O O Bi O O Bi Bi O O Bi O O Sr Sr O O Bi O O Bi Bi O O Bi O O Sr Sr O O Bi O O Bi Bi O O Bi O O Sr Sr O O Bi O O Bi Bi O O Bi O O Sr Sr O O Bi O O Bi Bi O O Bi O O Sr Sr O O Bi O O Bi Bi O O Bi O O Sr Sr O O Bi O O Bi", "substrate_atoms": 96, "positions_from_the_learned_potential_A": [[-7.95, 5.41, 6.86], [-5.96, 3.14, 7.07], [-5.96, 7.16, 7.36], [-3.98, 0.83, 7.19], [-5.97, 7.31, 10.01], [-7.96, 5.08, 9.89], [-7.96, 0.97, 9.95], [-5.97, 2.87, 10.06], [-7.96, 0.95, 12.74], [-5.97, 7.02, 12.84], [-5.97, 2.88, 12.84], [-3.98, 4.8, 12.94], [-5.97, 2.87, 15.61], [-7.96, 0.64, 15.71], [-7.96, 4.79, 15.71], [-5.97, 6.71, 15.8], [-7.96, 4.78, 18.47], [-5.97, 2.56, 18.57], [-5.97, 6.7, 18.57], [-3.98, 0.34, 18.67], [-5.97, 6.69, 21.34], [-7.96, 4.47, 21.44], [-7.96, 0.32, 21.44], [-5.97, 2.25, 21.54], [-7.94, 0.35, 24.2], [-5.92, 6.39, 24.37], [-5.91, 2.26, 24.33], [-3.98, 4.16, 24.48], [-6.03, 2.33, 27.14], [-7.97, 0.03, 27.0], [-7.96, 4.31, 26.86], [-6.02, 6.09, 27.33], [-3.97, 5.41, 6.86], [-1.98, 3.14, 7.07], [-1.98, 7.16, 7.36], [-0.0, 0.83, 7.19], [-1.99, 7.31, 10.01], [-3.98, 5.08, 9.89], [-3.98, 0.97, 9.95], [-1.99, 2.87, 10.06], [-3.98, 0.95, 12.74], [-1.99, 7.02, 12.84], [-1.99, 2.88, 12.84], [-0.0, 4.8, 12.94], [-1.99, 2.87, 15.61], [-3.98, 0.64, 15.71], [-3.98, 4.79, 15.71], [-1.99, 6.71, 15.8], [-3.98, 4.78, 18.47], [-1.99, 2.56, 18.57], [-1.99, 6.7, 18.57], [-0.0, 0.34, 18.67], [-1.99, 6.69, 21.34], [-3.98, 4.47, 21.44], [-3.98, 0.32, 21.44], [-1.99, 2.25, 21.54], [-3.98, 0.33, 24.26], [-2.02, 6.39, 24.36], [-2.03, 2.26, 24.34], [-11.93, 4.17, 24.24], [-1.92, 2.33, 27.14], [-4.06, 0.05, 27.49], [-4.02, 4.24, 27.4], [-1.95, 6.09, 27.3], [-11.93, 5.41, 6.86], [-9.94, 3.14, 7.07], [-9.94, 7.16, 7.36], [-7.96, 0.83, 7.19], [-9.95, 7.31, 10.01], [-11.94, 5.08, 9.89], [-11.94, 0.97, 9.95], [-9.95, 2.87, 10.06], [-11.94, 0.95, 12.74], [-9.95, 7.02, 12.84], [-9.95, 2.88, 12.84], [-7.96, 4.8, 12.94], [-9.95, 2.87, 15.61], [-11.94, 0.64, 15.71], [-11.94, 4.79, 15.71], [-9.95, 6.71, 15.8], [-11.94, 4.78, 18.47], [-9.95, 2.56, 18.57], [-9.95, 6.7, 18.57], [-7.96, 0.34, 18.67], [-9.95, 6.69, 21.34], [-11.94, 4.47, 21.44], [-11.94, 0.32, 21.44], [-9.95, 2.25, 21.54], [-0.02, 0.34, 24.22], [-9.95, 6.41, 24.33], [-9.95, 2.22, 24.3], [-7.96, 4.17, 24.24], [-9.94, 2.37, 27.1], [-11.88, 0.05, 27.14], [-11.93, 4.31, 26.86], [-9.94, 6.06, 27.34], [-6.35, 4.16, 46.9], [-5.65, 6.24, 46.51], [-4.21, 4.16, 46.64], [-3.46, 6.24, 46.38], [-7.09, 4.16, 45.0], [-3.62, 2.09, 44.36], [-6.03, 6.24, 43.81], [-8.83, 4.16, 43.14], [-5.27, 4.17, 42.58], [-7.79, 6.22, 41.97], [-5.43, 4.17, 40.56], [-4.68, 6.24, 40.28], [-9.21, 4.15, 40.41], [-8.5, 2.08, 40.04], [-5.7, 6.24, 37.11], [-5.0, 4.16, 36.75], [-3.55, 6.22, 36.88], [-8.77, 4.14, 36.59], [-6.42, 2.09, 35.19], [-8.91, 4.15, 34.58], [-5.38, 4.16, 34.01], [-8.18, 6.23, 33.35], [-4.6, 6.22, 32.75], [-7.04, 4.15, 32.13], [-4.75, 2.08, 30.67], [-3.98, 4.15, 29.63], [-8.57, 6.24, 30.74], [-7.92, 4.16, 30.29], [-0.38, 4.16, 46.9], [-11.62, 6.24, 46.51], [-10.18, 4.16, 46.64], [-9.43, 6.24, 46.38], [-1.13, 4.16, 45.0], [-9.59, 2.09, 44.36], [-0.06, 6.24, 43.81], [-2.86, 4.16, 43.14], [-11.24, 4.17, 42.58], [-1.82, 6.22, 41.97], [-11.4, 4.17, 40.56], [-10.65, 6.24, 40.28], [-3.24, 4.15, 40.41], [-2.53, 2.08, 40.04], [-11.67, 6.24, 37.11], [-10.97, 4.16, 36.75], [-9.52, 6.22, 36.88], [-2.8, 4.14, 36.59], [-0.45, 2.09, 35.19], [-2.99, 4.15, 34.59], [-11.32, 4.16, 33.99], [-2.21, 6.21, 33.38], [-10.6, 6.28, 32.83], [-1.19, 4.15, 32.2], [-10.77, 2.08, 30.79], [-10.01, 4.16, 30.77], [-2.6, 6.19, 30.75], [-1.78, 4.16, 30.23], [-6.35, 0.02, 46.9], [-5.65, 2.09, 46.51], [-4.21, 0.02, 46.64], [-3.46, 2.09, 46.38], [-7.09, 0.02, 45.0], [-3.62, 6.23, 44.36], [-6.03, 2.09, 43.81], [-8.83, 0.02, 43.14], [-5.27, 0.03, 42.58], [-7.79, 2.08, 41.97], [-5.43, 0.03, 40.56], [-4.68, 2.09, 40.28], [-9.21, 0.01, 40.41], [-8.5, 6.22, 40.04], [-5.7, 2.09, 37.11], [-5.0, 0.02, 36.75], [-3.55, 2.08, 36.88], [-8.77, 0.0, 36.59], [-6.42, 6.24, 35.19], [-8.91, 0.01, 34.58], [-5.37, 0.02, 34.0], [-8.18, 2.07, 33.34], [-4.59, 2.1, 32.7], [-7.06, 0.02, 32.1], [-4.76, 6.23, 30.71], [-4.07, 0.0, 30.07], [-8.57, 2.07, 30.69], [-7.91, 0.0, 30.24], [-0.38, 0.02, 46.9], [-11.62, 2.09, 46.51], [-10.18, 0.02, 46.64], [-9.43, 2.09, 46.38], [-1.13, 0.02, 45.0], [-9.59, 6.23, 44.36], [-0.06, 2.09, 43.81], [-2.86, 0.02, 43.14], [-11.24, 0.03, 42.58], [-1.82, 2.08, 41.97], [-11.4, 0.03, 40.56], [-10.65, 2.09, 40.28], [-3.24, 0.01, 40.41], [-2.53, 6.22, 40.04], [-11.67, 2.09, 37.11], [-10.97, 0.02, 36.75], [-9.52, 2.08, 36.88], [-2.8, 0.0, 36.59], [-0.45, 6.24, 35.19], [-2.99, 0.01, 34.59], [-11.34, 0.01, 34.03], [-2.21, 2.09, 33.36], [-10.6, 2.03, 32.81], [-1.2, 0.01, 32.2], [-10.77, 6.23, 30.81], [-10.06, 0.01, 30.45], [-2.58, 2.11, 30.7], [-1.85, 8.28, 30.27]], "relaxed_positions_A": [[-7.95, 5.41, 6.86], [-5.96, 3.14, 7.07], [-5.96, 7.16, 7.36], [-3.98, 0.83, 7.19], [-5.97, 7.31, 10.01], [-7.96, 5.08, 9.89], [-7.96, 0.97, 9.95], [-5.97, 2.87, 10.06], [-7.96, 0.95, 12.74], [-5.97, 7.02, 12.84], [-5.97, 2.88, 12.84], [-3.98, 4.8, 12.94], [-5.97, 2.87, 15.61], [-7.96, 0.64, 15.71], [-7.96, 4.79, 15.71], [-5.97, 6.71, 15.8], [-7.96, 4.78, 18.47], [-5.97, 2.56, 18.57], [-5.97, 6.7, 18.57], [-3.98, 0.34, 18.67], [-5.97, 6.69, 21.34], [-7.96, 4.47, 21.44], [-7.96, 0.32, 21.44], [-5.97, 2.25, 21.54], [-7.94, 0.34, 24.2], [-5.92, 6.38, 24.37], [-5.92, 2.25, 24.33], [-3.98, 4.16, 24.47], [-6.03, 2.32, 27.15], [-7.98, 0.03, 27.0], [-7.96, 4.29, 26.87], [-6.02, 6.09, 27.33], [-3.97, 5.41, 6.86], [-1.98, 3.14, 7.07], [-1.98, 7.16, 7.36], [-0.0, 0.83, 7.19], [-1.99, 7.31, 10.01], [-3.98, 5.08, 9.89], [-3.98, 0.97, 9.95], [-1.99, 2.87, 10.06], [-3.98, 0.95, 12.74], [-1.99, 7.02, 12.84], [-1.99, 2.88, 12.84], [0.0, 4.8, 12.94], [-1.99, 2.87, 15.61], [-3.98, 0.64, 15.71], [-3.98, 4.79, 15.71], [-1.99, 6.71, 15.8], [-3.98, 4.78, 18.47], [-1.99, 2.56, 18.57], [-1.99, 6.7, 18.57], [0.0, 0.34, 18.67], [-1.99, 6.69, 21.34], [-3.98, 4.47, 21.44], [-3.98, 0.32, 21.44], [-1.99, 2.25, 21.54], [-3.98, 0.32, 24.26], [-2.03, 6.39, 24.36], [-2.04, 2.24, 24.35], [-11.94, 4.17, 24.25], [-1.93, 2.32, 27.15], [-4.07, 0.04, 27.5], [-4.02, 4.24, 27.4], [-1.97, 6.08, 27.29], [-11.93, 5.41, 6.86], [-9.94, 3.14, 7.07], [-9.94, 7.16, 7.36], [-7.96, 0.83, 7.19], [-9.95, 7.31, 10.01], [-11.94, 5.08, 9.89], [-11.94, 0.97, 9.95], [-9.95, 2.87, 10.06], [-11.94, 0.95, 12.74], [-9.95, 7.02, 12.84], [-9.95, 2.88, 12.84], [-7.96, 4.8, 12.94], [-9.95, 2.87, 15.61], [-11.94, 0.64, 15.71], [-11.94, 4.79, 15.71], [-9.95, 6.71, 15.8], [-11.94, 4.78, 18.47], [-9.95, 2.56, 18.57], [-9.95, 6.7, 18.57], [-7.96, 0.34, 18.67], [-9.95, 6.69, 21.34], [-11.94, 4.47, 21.44], [-11.94, 0.32, 21.44], [-9.95, 2.25, 21.54], [-0.01, 0.34, 24.23], [-9.96, 6.41, 24.34], [-9.95, 2.22, 24.3], [-7.96, 4.17, 24.25], [-9.94, 2.36, 27.11], [-11.88, 0.04, 27.16], [-11.94, 4.3, 26.86], [-9.95, 6.04, 27.36], [-6.34, 4.16, 46.9], [-5.65, 6.23, 46.51], [-4.2, 4.16, 46.64], [-3.45, 6.23, 46.38], [-7.09, 4.16, 45.0], [-3.61, 2.09, 44.36], [-6.02, 6.23, 43.81], [-8.83, 4.16, 43.14], [-5.26, 4.17, 42.58], [-7.78, 6.22, 41.97], [-5.42, 4.17, 40.56], [-4.68, 6.23, 40.28], [-9.2, 4.15, 40.41], [-8.5, 2.08, 40.04], [-5.69, 6.23, 37.11], [-4.99, 4.16, 36.75], [-3.54, 6.22, 36.88], [-8.77, 4.14, 36.59], [-6.41, 2.09, 35.19], [-8.9, 4.15, 34.58], [-5.37, 4.16, 34.02], [-8.17, 6.23, 33.34], [-4.6, 6.22, 32.75], [-7.03, 4.15, 32.11], [-4.75, 2.08, 30.68], [-3.98, 4.15, 29.66], [-8.57, 6.24, 30.75], [-7.93, 4.16, 30.28], [-0.37, 4.16, 46.9], [-11.62, 6.23, 46.51], [-10.17, 4.16, 46.64], [-9.42, 6.23, 46.38], [-1.12, 4.16, 45.0], [-9.58, 2.09, 44.36], [-0.05, 6.23, 43.81], [-2.86, 4.16, 43.14], [-11.23, 4.17, 42.58], [-1.81, 6.22, 41.97], [-11.39, 4.17, 40.56], [-10.65, 6.23, 40.28], [-3.23, 4.15, 40.41], [-2.53, 2.08, 40.04], [-11.66, 6.23, 37.11], [-10.96, 4.16, 36.75], [-9.51, 6.22, 36.88], [-2.8, 4.14, 36.59], [-0.44, 2.09, 35.19], [-2.98, 4.15, 34.59], [-11.32, 4.16, 34.01], [-2.2, 6.21, 33.37], [-10.59, 6.27, 32.84], [-1.17, 4.15, 32.19], [-10.77, 2.08, 30.82], [-10.02, 4.15, 30.75], [-2.59, 6.19, 30.75], [-1.78, 4.16, 30.21], [-6.34, 0.02, 46.9], [-5.65, 2.09, 46.51], [-4.2, 0.02, 46.64], [-3.45, 2.09, 46.38], [-7.09, 0.02, 45.0], [-3.61, 6.23, 44.36], [-6.02, 2.09, 43.81], [-8.83, 0.01, 43.14], [-5.26, 0.02, 42.58], [-7.78, 2.08, 41.97], [-5.42, 0.03, 40.56], [-4.68, 2.09, 40.28], [-9.2, 0.01, 40.41], [-8.5, 6.22, 40.04], [-5.69, 2.09, 37.11], [-4.99, 0.01, 36.75], [-3.54, 2.08, 36.88], [-8.77, -0.0, 36.59], [-6.41, 6.23, 35.19], [-8.9, 0.01, 34.58], [-5.37, 0.02, 34.0], [-8.17, 2.08, 33.33], [-4.59, 2.1, 32.71], [-7.05, 0.02, 32.09], [-4.76, 6.23, 30.71], [-4.06, 0.0, 30.09], [-8.57, 2.07, 30.71], [-7.92, 0.0, 30.24], [-0.37, 0.02, 46.9], [-11.62, 2.09, 46.51], [-10.17, 0.02, 46.64], [-9.42, 2.09, 46.38], [-1.12, 0.02, 45.0], [-9.58, 6.23, 44.36], [-0.05, 2.09, 43.81], [-2.86, 0.01, 43.14], [-11.23, 0.02, 42.58], [-1.81, 2.08, 41.97], [-11.39, 0.03, 40.56], [-10.65, 2.09, 40.28], [-3.23, 0.01, 40.41], [-2.53, 6.22, 40.04], [-11.66, 2.09, 37.11], [-10.96, 0.01, 36.75], [-9.51, 2.08, 36.88], [-2.8, -0.0, 36.59], [-0.44, 6.23, 35.19], [-2.97, 0.01, 34.58], [-11.34, 0.01, 34.05], [-2.2, 2.09, 33.35], [-10.6, 2.04, 32.83], [-1.18, 0.01, 32.18], [-10.78, 6.23, 30.83], [-10.06, 0.01, 30.48], [-2.59, 2.11, 30.7], [-1.86, 8.28, 30.26]], "largest_force_eV_per_A": 0.039}, "notes_on_the_results": {"warnings": ["In the slab of SrBi₂O₄, the elements' potentials have shifted from the bulk's by amounts that differ by 0.26 eV, and their mean places its edges."]}, "run_times": ["structure search with the learned potential PET-MAD and D3 (208 atoms): 445 s on 16 vCPUs (AMD EPYC).", "r²SCAN+rVV10 potentials and edges of a bulk crystal in our DFT code, 2 runs (4 to 14 atoms): 9 to 10 s each on 16 vCPUs (AMD EPYC).", "HSE06 band edges of a bulk crystal in our DFT code, 2 runs (4 to 14 atoms): 7 to 13 s each on 16 vCPUs (AMD EPYC).", "r²SCAN+rVV10 relaxation of a slab in our DFT code, 3 runs (96 to 208 atoms): 135 to 701 s each on 16 vCPUs (Intel Xeon).", "r²SCAN+rVV10 single point of a slab in our DFT code, 3 runs (96 to 208 atoms): 79 to 758 s each on 16 vCPUs (Intel Xeon)."]}